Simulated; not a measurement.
{"formula": "Fr2Tl3F5", "space_group": "C2/m", "property": "orbital make-up of the electronic states", "method": {"name": "r²SCAN, with Löwdin's projections of the states", "program": "our DFT code", "known_error": "In our tests on 61 crystals, our DFT code and VASP agreed within 0.05 eV on a centre and 1 point on a share nine times in ten, but another choice of orbitals often changes a share by 10 to 60% of itself, and typically moves a centre by 0.1 eV, or by 0.3 for an early metal's d and 0.7 for a metal's p."}, "notes": ["Our DFT code projects the states on free atoms' orbitals, made orthogonal by Löwdin's method, and our own script averages over energy, so counts and shares are approximate.", "A shell's centre is the mean energy of the middle 80% of its filled states, over all its element's atoms, and its marks are the means around their 10% and 90% points. Its count includes its share of the bonds, so a formally empty shell has one too.", "What a shell has below the lowest energy that is counted, as in the 2s bands of N, O and F, is left out, so its count can be short.", "Energies are from the valence-band top, and states are counted down to −12 eV, or −17 for Tl 6s. A shell may have gaps between its marks, so its centre is a mean and needn't be a level. Weight in a distant band can pull a mark far out, and the centre too.", "The shares of the highest filled and the lowest empty state are means over any states that are degenerate with them. Those within 0.3 eV can differ, since a flatter band nearby can outweigh that state.", "The rest of the states lies in shells that aren't named, such as most elements' outer s, or in no orbital, as between the atoms. Most metals' empty p shells aren't projected on, so their neighbours' counts and shares take in part of that weight.", "These states are calculated without spin–orbit coupling, which would split Tl 6p.", "The remaining notes are on the crystal's structure and ground state.", "Nearly all the compounds of Fr from which the hull is built are copies of like elements' compounds, so a missing competing phase is likelier than usual.", "Without spin–orbit coupling, the gap in r²SCAN of a halide of Tl or Pb is typically about 10% too narrow.", "With spin–orbit coupling a gap in r²SCAN is usually too narrow, so it needn't be nearer the real one than the gap without."], "structure": {"cell": {"a": 14.37, "b": 4.094, "c": 10.365, "beta": 125.42}, "sites": [["Fr", "4i", 0.1737, 0, 0.7674], ["Tl", "2a", 0, 0, 0], ["Tl", "4i", 0.3873, 0, 0.6287], ["F", "2d", 0, 0.5, 0.5], ["F", "4i", 0.1951, 0, 0.3009], ["F", "4i", 0.4135, 0, 0.0925]], "relaxed_in": "r²SCAN", "starting_structure": "a guess, made by putting other elements into another crystal's structure, with its cell estimated from like compounds, by learned potentials and a fit to DFT's volumes"}, "values": {"filled_shells": {"Tl 6s": {"electrons_per_atom": 1.8, "centre_eV": -2.92, "lower_mark_eV": -4.9, "upper_mark_eV": -0.3}, "Tl 6p": {"electrons_per_atom": 0.6, "centre_eV": -3.25, "lower_mark_eV": -5.9, "upper_mark_eV": -1.6}, "F 2p": {"electrons_per_atom": 5.7, "centre_eV": -2.3, "lower_mark_eV": -3.8, "upper_mark_eV": -1.2}}, "shares_within_0.3_eV_of_the_valence_band_top_percent": {"F 2p": 55, "Tl 6s": 42, "Tl 6p": 2, "the rest": 1}, "shares_within_0.3_eV_of_the_conduction_band_bottom_percent": {"Tl 6p": 79, "F 2p": 8, "Tl 6s": 2, "the rest": 11}, "shares_of_the_highest_filled_state_percent": {"F 2p": 55, "Tl 6s": 44, "the rest": 1}, "shares_of_the_lowest_empty_state_percent": {"Tl 6p": 82, "F 2p": 7, "Tl 6s": 1, "the rest": 11}}, "ground_state": {"method": "r²SCAN", "program": "our DFT code", "energy_above_hull_meV_per_atom": 43, "magnetic_order": "none"}, "run_times": {"this_property": ["Our DFT code, r²SCAN single point with density of states (10 atoms, 7×7×7 k-mesh, 15×15×15 k-mesh for the density of states): 95 s on 16 vCPUs (Intel Xeon)."]}}